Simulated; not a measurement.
{"series": "Single impacts of Ne at 25 eV on amorphous SiO₂ with 1.4 free OH per nm², along the normal", "what_changes": "the aim", "about": "These values are gathered from the members' own records, and the series may have further members that aren't given here. A pair of members is compared in the methods that have both. The methods disagree on it if two put it in opposite orders, each by more than any stated margin, and it's otherwise too close to tell if one is within that margin. Signs are counted likewise. A percentage is null where the mean size is within the margin. Agreement between methods doesn't show that they're right.", "quantities": [{"quantity": "the share of its energy that the projectile takes away, in %", "methods_and_checks": ["Each value is from one trajectory of a neutral atom into a slab at rest, by Born–Oppenheimer dynamics in VASP in the functional that is named. It hasn't been checked against measurements. The periodic cells are small, which can change what leaves and the damage. Such cells were tested against much larger ones with Ar, on a learned potential. Where either cell lost an atom off its top, both lost as many in about 70%. The counts of broken bonds differed by 28% of their mean. Bonds are judged by distance."], "members": [{"member": "a point 0.1 Å from the highest Si atom", "note": "In r²SCAN: The Ne is reflected, and keeps 7.78 eV (31.1% of its energy). Nothing else leaves within 276 fs. No bond is left broken or new. Its own record lists a doubt.", "r²SCAN": 31.1}, {"member": "point 1 of an evenly scattered sequence", "note": "In r²SCAN: The Ne is reflected, and keeps 1.03 eV (4.1% of its energy). Nothing else leaves within 388 fs. Once relaxed, atoms of the slab that have moved by over 1 Å: 1 Si, 2 O and 1 H (the deepest began 1.2 Å beneath the host's top). The furthest move is 4.90 Å. Bonds between its remaining atoms that are broken: 2 Si–O. New ones: 1 Si–O (1.62 Å). Its own record lists a doubt.", "r²SCAN": 4.1}]}, {"quantity": "the projectile's greatest depth beneath the host's highest atom, in Å", "methods_and_checks": ["Each value is from one trajectory of a neutral atom into a slab at rest, by Born–Oppenheimer dynamics in VASP in the functional that is named. It hasn't been checked against measurements."], "members": [{"member": "a point 0.1 Å from the highest Si atom", "note": "Its own record lists a doubt.", "r²SCAN": -0.08}, {"member": "point 1 of an evenly scattered sequence", "note": "Its own record lists a doubt.", "r²SCAN": 1.31}]}, {"quantity": "the greatest kinetic energy of any of the slab's atoms, in eV", "methods_and_checks": ["Each value is from one trajectory of a neutral atom into a slab at rest, by Born–Oppenheimer dynamics in VASP in the functional that is named. It hasn't been checked against measurements."], "members": [{"member": "a point 0.1 Å from the highest Si atom", "note": "Its own record lists a doubt.", "r²SCAN": 4.71}, {"member": "point 1 of an evenly scattered sequence", "note": "Its own record lists a doubt.", "r²SCAN": 16.56}]}, {"quantity": "the potential energy at the step with the greatest force on the projectile, in eV", "methods_and_checks": ["Single points in VASP on structures from one r²SCAN trajectory for each member, counted from the slab at rest and the projectile far away. All the methods share those structures, and what an impact leaves is partly chance, so their agreement doesn't make a jump between members a trend. No such energy has been checked against a measurement."], "members": [{"member": "a point 0.1 Å from the highest Si atom", "note": "Its own record lists a doubt.", "r²SCAN": 13.09, "r²SCAN+rVV10": 13.01, "PBEsol": 12.94, "RPBE": 13.94}, {"member": "point 1 of an evenly scattered sequence", "note": "Its own record lists a doubt.", "r²SCAN": 11.56, "r²SCAN+rVV10": 11.49, "PBEsol": 11.0, "RPBE": 11.79}], "agreement": {"margin": 0.2, "all methods": {"on_each_member's_sign": {"agree": 2, "disagree": 0}, "on_each_pair's_order": {"agree": 1, "disagree": 0}}, "r²SCAN+rVV10 against r²SCAN": {"on_each_member's_sign": {"agree": 2, "disagree": 0}, "on_each_pair's_order": {"agree": 1, "disagree": 0}, "mean_difference": -0.075, "mean_absolute_difference_as_percent_of_the_mean_size": 0.6, "mean_absolute_difference_in_changes_between_members_as_percent_of_their_mean_size": 0.7}, "PBEsol against r²SCAN": {"on_each_member's_sign": {"agree": 2, "disagree": 0}, "on_each_pair's_order": {"agree": 1, "disagree": 0}, "mean_difference": -0.355, "mean_absolute_difference_as_percent_of_the_mean_size": 2.9, "mean_absolute_difference_in_changes_between_members_as_percent_of_their_mean_size": 26.8}, "RPBE against r²SCAN": {"on_each_member's_sign": {"agree": 2, "disagree": 0}, "on_each_pair's_order": {"agree": 1, "disagree": 0}, "mean_difference": 0.54, "mean_absolute_difference_as_percent_of_the_mean_size": 4.4, "mean_absolute_difference_in_changes_between_members_as_percent_of_their_mean_size": 40.5}}}]}